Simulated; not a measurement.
{"property": "ideal tensile strength", "host": "NbN", "host_structure": "rock-salt", "load": "tension along [1 1 1]", "hydrostatic_pressure_GPa": 4, "series": ["The ideal strength of rock-salt NbN in tension along [1 1 1], by pressure"], "definition": "The crystal is stretched along [1 1 1], which is z, with its atoms and the other five stresses relaxed. The x axis is along [1 -1 0]. The pressure, which is negative in tension, is applied first and kept. Strains are from that state, and stresses are beyond it. The ideal strength is the first peak of the true stress against the engineering strain, along a path that keeps the cell's periodicity and the symmetry that the load leaves. It is an upper bound for a crystal with no defects, and real ones usually fail far below it.", "method": "r²SCAN, PBEsol and RPBE each relaxed the crystal and followed its own path, in VASP 6.6.1 (a patched build), in a cell of 2 atoms with 6,859 k-points and Methfessel–Paxton smearing of 0.2 eV. All values are from plane waves to 600 eV and the PAW datasets Nb_sv_GW and N_GW_new. Stresses were corrected for the basis's Pulay stress. An optimiser of ours relaxed whatever the load's symmetry leaves free, until what was left should change the stress by about 1% or 0.02 GPa, though a point, even the peak, can be some 6% high where the crystal is about to give way. The highest point was then nudged, within that symmetry, and relaxed again more tightly. A fall of under 2% or 0.12 GPa isn't counted as a peak. The peak is the highest calculated point, so its strain can be off by half a step, and its stress can be about 2% low. The runs had no spin, and at the highest stress a start from parallel moments found no lower state. There is no spin–orbit coupling, zero-point motion or temperature.", "known_errors": "Values of this sort haven't been checked against measurements. In a sample of cases, a finer k-mesh with less smearing moved most peaks by under 1%, but several metals' by up to 7%. Where a curve pauses, the mesh can also decide whether that pause counts as the first peak, and so change the value severalfold. Single points in a second code, our DFT code, on the same structures gave most peak stresses within 2%, and all over 1 GPa within 6%. A metal's first slope is less certain than its peak. ", "doubts": ["Some of these results are doubtful; see the notes after them."], "peak_stress_GPa": {"r2SCAN": 106.5, "PBEsol": 107.4, "RPBE": 94.6}, "agreement": "The methods span 12.8 GPa, or 12% of their mean size.", "strain_at_the_peak_percent": {"r2SCAN": 52.5, "PBEsol": 52.5, "RPBE": 52.5}, "how_the_path_ends": {"r2SCAN, PBEsol and RPBE": "The stress passes through a smooth peak."}, "earlier_instability": "Whether a distortion that the path forbids sets in earlier wasn't tested.", "unstrained_crystal": {"space_group": "Fm-3m (225)", "conventional_cell_to_which_the_indices_refer": {"r2SCAN": {"a_ang": 4.393}, "PBEsol": {"a_ang": 4.363}, "RPBE": {"a_ang": 4.422}}, "structure_r2SCAN": {"cell_ang": [[-1.553, -0.897, 2.537], [1.553, -0.897, 2.537], [0.0, 1.794, 2.537]], "atoms_ang": ["Nb 0.000 0.000 0.000", "N 0.000 0.000 3.805"]}}, "path_r2SCAN": {"columns": ["strain_percent", "stress_GPa", "enthalpy_meV_per_atom", "volume_change_percent", "strain_along_x_percent", "strain_along_y_percent", "the_Nb–N_bond_that_stretches_most_ang"], "rows": ["0.0 | 0.01 | 0.0 | 0.0 | 0.0 | 0.0 | 2.197", "1.0 | 1.83 | 0.6 | 0.2 | -0.4 | -0.4 | 2.198", "2.5 | 4.8 | 3.8 | 0.5 | -1.0 | -1.0 | 2.201", "5.0 | 10.3 | 15.9 | 1.0 | -1.9 | -1.9 | 2.207", "7.5 | 14.9 | 35.8 | 1.6 | -2.8 | -2.8 | 2.213", "10.0 | 18.5 | 61.9 | 2.0 | -3.7 | -3.7 | 2.22", "12.5 | 20.6 | 91.3 | 2.3 | -4.7 | -4.7 | 2.227", "15.0 | 25.9 | 125.5 | 2.9 | -5.4 | -5.4 | 2.237", "17.5 | 33.2 | 168.8 | 3.7 | -6.1 | -6.1 | 2.25", "20.0 | 41.4 | 222.9 | 4.7 | -6.6 | -6.6 | 2.264", "22.5 | 50.0 | 288.5 | 5.9 | -7.0 | -7.0 | 2.279", "25.0 | 58.7 | 365.9 | 7.2 | -7.4 | -7.4 | 2.296", "27.5 | 66.8 | 454.7 | 8.6 | -7.7 | -7.7 | 2.314", "30.0 | 73.9 | 553.4 | 10.0 | -8.0 | -8.0 | 2.332", "32.5 | 80.8 | 661.4 | 11.3 | -8.3 | -8.3 | 2.351", "35.0 | 87.2 | 778.0 | 13.0 | -8.5 | -8.5 | 2.372", "37.5 | 92.8 | 902.5 | 14.8 | -8.6 | -8.6 | 2.393", "40.0 | 97.5 | 1033.8 | 16.5 | -8.8 | -8.8 | 2.415", "42.5 | 101.3 | 1170.6 | 18.3 | -8.9 | -8.9 | 2.437", "45.0 | 103.9 | 1311.5 | 20.1 | -9.0 | -9.0 | 2.459", "47.5 | 105.5 | 1454.9 | 21.8 | -9.1 | -9.1 | 2.481", "50.0 | 106.3 | 1599.4 | 23.4 | -9.3 | -9.3 | 2.503", "52.5 | 106.5 | 1744.0 | 25.1 | -9.4 | -9.4 | 2.526", "55.0 | 106.4 | 1888.4 | 26.8 | -9.5 | -9.5 | 2.549", "57.5 | 105.6 | 2031.8 | 28.6 | -9.6 | -9.6 | 2.572", "60.0 | 103.8 | 2173.0 | 30.2 | -9.8 | -9.8 | 2.595"]}, "path_PBEsol_strain_percent_and_stress_GPa": "0.0 0.0; 1.0 1.96; 2.5 5.15; 5.0 11.0; 7.5 16.0; 10.0 20.1; 11.2 20.9; 12.5 22.1; 15.0 27.2; 17.5 34.2; 20.0 42.1; 22.5 50.5; 25.0 58.9; 27.5 66.8; 30.0 73.8; 32.5 80.6; 35.0 87.0; 37.5 92.8; 40.0 97.7; 42.5 101.6; 45.0 104.4; 47.5 106.1; 50.0 107.1; 52.5 107.4; 55.0 107.0; 57.5 105.7; 60.0 103.5", "path_RPBE_strain_percent_and_stress_GPa": "0.0 0.0; 1.0 1.78; 2.5 4.65; 5.0 9.86; 7.5 14.3; 10.0 17.8; 12.5 19.9; 15.0 24.7; 17.5 31.3; 20.0 38.5; 22.5 46.2; 25.0 53.8; 27.5 60.9; 30.0 67.2; 32.5 73.0; 35.0 78.5; 37.5 83.3; 40.0 87.3; 42.5 90.6; 45.0 92.7; 47.5 94.0; 50.0 94.5; 52.5 94.6; 55.0 94.0; 57.5 92.8; 60.0 90.9", "at_the_highest_stress_r2SCAN": {"space_group": "R-3m (166)", "stresses_xx_yy_zz_yz_xz_xy_GPa_tension_positive": [-0.02, -0.02, 106.5, 0.0, 0.0, 0.0], "bonds_in_the_cell_with_their_lengths_unstrained_and_here_ang": ["6 Nb–N: 2.20 to 2.53"], "structure": {"cell_ang": [[-1.407, -0.812, 3.868], [1.407, -0.812, 3.868], [0.0, 1.625, 3.868]], "atoms_ang": ["Nb 0.000 0.000 0.000", "N 0.000 0.000 5.802"]}}, "notes_on_the_results": {"doubts": ["In r²SCAN this structure is unstable, or nearly so, even with no load: its lowest phonon is 10.63i THz at q = (1, 0, 0), and its stiffness's least eigenvalue 65 GPa. So the values are those of a crystal that may distort only as far as its cell and symmetry allow.", "The peak is far out, so a distortion that the path forbids may well set in much earlier."]}, "run_times": ["r²SCAN relaxation of the crystal, in VASP, 2 runs (2 atoms): 63 to 236 s each on 16 vCPUs (AMD EPYC).", "r²SCAN relaxations along the path, in VASP, 2 runs (2 atoms): 191 to 1,238 s each on 16 vCPUs (AMD EPYC).", "r²SCAN single point at the peak, and a trial of moments, in VASP (2 atoms): 767 s on 16 vCPUs (AMD EPYC).", "r²SCAN phonons and stiffness of the unstrained crystal, in VASP (32 atoms): 1,717 s on 32 vCPUs (AMD EPYC).", "PBEsol relaxation of the crystal, in VASP (2 atoms): 34 s on 16 vCPUs (AMD EPYC).", "PBEsol relaxations along the path, in VASP (2 atoms): 707 s on 16 vCPUs (AMD EPYC).", "RPBE relaxation of the crystal, in VASP (2 atoms): 24 s on 16 vCPUs (AMD EPYC).", "RPBE relaxations along the path, in VASP (2 atoms): 643 s on 16 vCPUs (Intel Xeon)."]}